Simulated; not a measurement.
{"title": "Diffusion of Cu through TaSi₂, as an interstitial", "series": ["Cu in silicides, between the sites", "Guests in TaSi₂, between the sites"], "method": "Plane-wave PAW DFT in our DFT code, in a neutral periodic cell of the ideal crystal, of fixed size, at 0 K, with no zero-point energy or spin–orbit coupling. The learned potential PET-OMat-S 1.0 proposed starting structures, and gives none of the values. r²SCAN relaxed them with quicker settings: a 2×2×2 k-mesh, a smearing of 0.2 eV, coarser grids, larger cores for a host's late metals, and plane waves that fade out around 390 eV. r²SCAN's energies are single points at those structures, on a 5×5×5 mesh (interpolated from a coarser one) with that cutoff at 450 eV and a search for lower electronic and magnetic states, and are extrapolated from a smearing of 0.1 eV to none. PBEsol, RPBE and optB86b-vdW gave single points on the coarse mesh, with spin only where r²SCAN has moments and with those structures stretched to each one's own lattice, and take r²SCAN's correction for the mesh. Tantalum has 13 valence electrons.", "search": "The potential found 7 forms and tried 33 paths between them. r²SCAN then made 9 relaxations, screened the saddles that could matter by single points, and made 2 climbing-image elastic bands, from bent starts. No saddle's vibrations were calculated. The search lets the guest push out a host atom that stays near, but adds no other defect to the ideal crystal. This is diffusion through the perfect lattice, while in a real film grain boundaries are often much faster.", "definitions": "The migration barrier is the highest saddle of the lowest path found on which the guest can travel without end, over the defect's lowest form. The highest saddle over the guest's own element is the solution energy plus the barrier. The guest comes from face-centred cubic Cu. A relaxation volume is by how much the defect would swell the crystal at a fixed shape (which the bulk modulus also assumes), and directions are on the conventional cell's three axes.", "known_errors": "Interstitials' barriers in compounds haven't been checked against measurements. In tests, a final mesh 1.6 times as dense moved 9 barriers by 0.01 eV on average (0.4% of their size, and 0.03 eV at most), and 21 vacancies' formation energies by 0.03 eV on average (1.4% of their size, and 0.13 eV at most). Cells of twice the size moved 14 barriers by 0.09 eV on average (3.0% of their size, and 0.39 eV at most), and 12 vacancies' formation energies by 0.07 eV on average (2.3% of their size, and 0.29 eV at most). VASP in our DFT code's place moved 7 barriers by 0.01 eV on average (0.3% of their size, and 0.02 eV at most), and 4 vacancies' formation energies by 0.01 eV on average (0.3% of their size, and 0.02 eV at most). The search can miss a lower path or form. Of 53 routes that a test searched again, twice as hard and with other potentials, 4 ended with a saddle or a resting form over 0.1 eV lower, and 2 with one that much higher, by up to 23% of the barrier. ", "host": {"name": "TaSi₂", "structure": "CrSi₂ type", "space_group": "P6_222 (180)", "r²SCAN lattice constants, Å": [4.777, 4.777, 6.556], "r²SCAN bulk modulus, GPa": 196, "supercell": "162 sites, at least 13.11 Å from their images", "formation energy, eV per atom": {"r²SCAN": -0.46, "PBEsol": -0.58, "RPBE": -0.44, "optB86b-vdW": -0.45}, "r²SCAN mean Bader charges, e": {"Ta": 0.94, "Si": -0.47}, "r²SCAN chemical potentials, in eV from the pure elements'": {"Ta-rich": {"Ta": 0.0, "Si": -0.69}, "Si-rich": {"Ta": -1.38, "Si": 0.0}}}, "values": {"migration barrier, eV": {"r²SCAN": 1.64, "PBEsol": 1.58, "RPBE": 1.44, "optB86b-vdW": 1.54}, "solution energy, eV": {"r²SCAN": 2.54, "PBEsol": 2.56, "RPBE": 2.6, "optB86b-vdW": 2.51}, "highest saddle over the guest's own element, eV": {"r²SCAN": 4.18, "PBEsol": 4.15, "RPBE": 4.04, "optB86b-vdW": 4.05}, "directions": "That barrier is for travel along [1 0 0] or any equivalent.", "migration barrier in all three dimensions, eV": {"r²SCAN": 1.9, "PBEsol": 1.91, "RPBE": 1.74, "optB86b-vdW": 1.81}, "agreement": "r²SCAN, PBEsol, RPBE and optB86b-vdW put the migration barrier from 1.44 to 1.64 eV, a spread of 12% of r²SCAN's value."}, "rates": {"about": "Each is log₁₀ of a rate in s⁻¹, as ν exp(−E/kT) with that functional's energy. ν is 4.7 THz, the frequency in a sine-shaped well of the limiting hop's r²SCAN height, length and mass. That leaves out the entropy and the number of equivalent hops, which can add two or more decades, and an error of 0.1 eV is 0.75 decades at 400 °C.", "one interstitial's passages over the highest saddle": {"100 °C": {"r²SCAN": -9.5, "PBEsol": -8.7, "RPBE": -6.8, "optB86b-vdW": -8.1}, "400 °C": {"r²SCAN": 0.4, "PBEsol": 0.8, "RPBE": 1.9, "optB86b-vdW": 1.2}, "800 °C": {"r²SCAN": 5.0, "PBEsol": 5.2, "RPBE": 5.9, "optB86b-vdW": 5.4}}}, "the lowest form, in r²SCAN": {"form": "The guest lies off the sites, 1.71 Å from the nearest.", "guest's nearest atoms' distances, Å": {"Si": [2.11, 2.11, 2.11, 2.11], "Ta": [2.67, 2.67, 2.67, 2.67]}, "guest's Bader charge, e": -1.75, "guest's Bader volume, Å³": 14.4, "guest's moment, μB": 0.0, "relaxation volume, Å³": 16.5, "atoms around the guest (x y z from it, Å)": "Si -1.33 -0.98 1.32; Si 1.33 -0.97 -1.32; Si 1.33 0.98 1.32; Si -1.33 0.97 -1.32; Ta -1.19 2.11 1.12; Ta 1.19 -2.11 1.12; Ta 1.19 2.11 -1.12; Ta -1.19 -2.11 -1.12"}, "the highest saddle, in r²SCAN": {"on a hop in which": "the guest moves 2.39 Å", "guest's nearest atoms' distances, Å": {"Si": [2.09, 2.2, 2.33, 2.66], "Ta": [2.49, 2.62]}, "guest's moment, μB": 0.0, "relaxation volume, Å³": 15.8, "atoms around the guest (x y z from it, Å)": "Si 1.27 -1.14 1.22; Si -1.10 0.24 -1.89; Si 0.21 2.28 0.43; Ta -2.27 0.93 0.43; Ta 1.47 -1.23 -1.79; Si 1.34 1.52 -1.73; Ta 2.64 0.91 0.44; Si -2.12 -1.90 0.41; Ta -0.94 -1.19 2.63; Si -0.93 1.53 2.58; Si 1.36 0.43 2.84; Si -1.01 -2.59 -1.75; Ta 0.25 -3.33 0.43"}, "path": {"about": "Energies here are r²SCAN's with the quicker settings, over form A, which is the lowest with the final ones. These hops can be repeated without end, and each round advances the guest by 4.78 Å along [1 0 0] on average.", "forms": {"A": {"energy, eV": 0.0, "form": "The guest lies off the sites, 1.71 Å from the nearest."}, "B": {"energy, eV": 0.13, "form": "The guest lies off the sites, 1.78 Å from the nearest."}}, "hops": [{"from": "A", "to": "B", "in which": "the guest moves 2.39 Å", "top, eV": 1.67}, {"from": "B", "to": "A", "in which": "the guest moves 2.39 Å", "top, eV": 1.67}]}, "run_times": ["r²SCAN relaxation of the perfect supercell, in our DFT code (162 atoms): 145 s on 16 vCPUs (AMD EPYC).", "r²SCAN single points at the full cutoff, on the fine mesh with a search for lower electronic states, and on the coarse mesh, in our DFT code, 4 runs (162 to 163 atoms): 375 to 579 s each on 32 vCPUs (AMD EPYC).", "single points in PBEsol, RPBE, optB86b-vdW, in our DFT code, 2 runs (162 to 163 atoms): 154 to 721 s each on 8 vCPUs (AMD EPYC).", "relaxations of a reference crystal or molecule in each functional, in our DFT code, 8 runs (1 to 9 atoms): 5 to 46 s each on 8 vCPUs (AMD EPYC).", "a search for forms and paths with the learned potential PET-OMat-S 1.0, which only proposes structures (163 atoms): 633 s on 8 vCPUs (AMD EPYC).", "a stretch of the search for the lowest path, which is many r²SCAN relaxations and elastic bands, in our DFT code (163 atoms): 1,831 s on 16 vCPUs (AMD EPYC)."]}